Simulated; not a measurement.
{"series": "Thermal ALD from Ni(iPr-amd)2 and Al(CH3)3 and then H2", "what_changes": "the film or its face", "about": "These values are gathered from the members' own records, and the series may have further members that aren't given here. A pair of members is compared in the methods that have both. The methods disagree on it if two put it in opposite orders, each by more than any stated margin, and it's otherwise too close to tell if one is within that margin. Signs are counted likewise. A percentage is null where the mean size is within the margin. Agreement between methods doesn't show that they're right.", "quantities": [{"quantity": "the lowest temperature at which one dose of the precursor by itself leaves a C atom a nm² in broken ligands, in K", "methods_and_checks": ["Our own mean-field simulations of thermal ALD on one face of the film, every 25 °C from 50 to 650 °C, with rate constants from plane-wave DFT: rev-vdW-DF2's structures and vibrations, and each functional's single points. Doses are 10 Pa of the precursor for 2 s and 100 Pa of each co-reactant for 10 s. optB88-vdW is close kin to rev-vdW-DF2, and RPBE has no dispersion, which can give a molecule a false barrier to landing. The model has only the film's own surface and buries free carbon only where a quantity says so, so it can miss the decomposition that ends a real window. It assumes that by-products never return, so that an uphill cycle can run, that a dose of Si or B limits itself, and that just one layer of a compound film can react in a cycle, and mixes freely. It also assumes that H and a co-reactant's own species don't crowd the precursor's, though in DFT's layers they do. Many windows rest on that, so a note gives rev-vdW-DF2's value with shared crowding where it differs. Each cycle has its own list of steps, whose choice can change a carbon-bearing precursor's growth hundreds of times, and decide whether there is any. A full layer can jam, since a step's products need their whole size in it, which can give a false lack of growth. Growth can be very sensitive to those sizes: making one residue 7% smaller cut one cycle's a hundredfold, and giving fragments that differ only in H their own sizes, in place of one, moved some onsets by over 200 K, in several functionals alike. Growth counts as the film's where it's near its composition, the precursor doesn't go on depositing with its residues, and no one foreign solid stays favoured, with over one atom a nm² of its foreign elements on the face, through all the doses (in unlimited growth, the precursor's) of the last cycle, or of most of the last ones where they swing. One usually is after some dose, so a real film may be impure. Growth doesn't count as self-limited where a longer dose of the precursor, or of a co-reactant with Al or Zn, was found to raise the deposit steeply, to several layers. All four functionals put every checked deposition from a halide, a carbonyl or RuO4 too far uphill, by about half of its enthalpy's mean size, so a lack of growth, or etching, may be false even where they agree. This model missed our pass mark against published processes (70% of each outcome right, and temperatures within 50 K, better than guessing their median and 75% in order). So did an earlier version, whose cases guided its changes. It ran at its own doses, on flat faces, and is fitted to no case, but wasn't built blind to any. Growth counted, self-limited or not, at any temperature that the paper tried, unless one foreign solid stayed favoured. The figures are rev-vdW-DF2's. Its new cases are too few for a pass. Of 6 processes that grew the metal, it grew it in 3, but all of those are just old cases with one more dose. In 6 that grew an oxide or a nitride, it grew no metal, but nothing else either. For 7 precursors, its temperatures of decomposition were a mean 219 K from the published ones (42% of the absolute temperature; +162 K with its sign), or 120 K (23%; +40 K) if their carbon can become graphite, against 85 K for guessing their median. Many of the published ones are only upper bounds, and one is disputed. On the old cases, which are no test of the changes, it grew the metal in 19 of the 24 that did (RPBE in 4, and rev-vdW-DF2 in 2 if every adsorbate crowds every other), and wrongly in 3 of the 11 that didn't. It was off by 78 K (16%; +58 K) in 18 lowest reported temperatures of growth, against 47 K for guessing, and by 267 K (50%; +255 K) in 8 of decomposition, or 126 K (24%; +37 K) with graphite, against 86 K. Temperatures outside 50 to 650 °C count as those ends, and without graphite 9 of the 15 precursors didn't decompose below 650 °C. Most of the processes that grew the metal burn the ligands of Ru, Rh or Ir, and none confirms the model's growth from a chloride, or of a silicide or an aluminide. The model also missed our pass mark on published processes for Co, Cu, Ni, Pt, W and four nitrides, with no silicide or aluminide among them. They were listed beforehand, but the model was then changed after runs on closely related cycles, and a few weren't calculated. In rev-vdW-DF2 it grew the metal in 13 of 15 that did (7 if every adsorbate crowds every other, and 4 in RPBE), though two of those were only a Cu precursor's own decomposition. The count stayed at 13 until more of nitrogen's steps were added, which made it 14, but that came after these results had been seen, so the gain is no test. It grew the metal in just 2 of 12 more that had been set aside as poorer tests. It grew a conducting nitride in 2 of 10 that did, and only from 450 °C. Of 28 that gave an oxide, another nitride or nothing, it wrongly grew the conductor in 11 (4 with that crowding), and nothing in 14. With O₂ or O₃ as the only co-reactant, all 12 processes of Co, Cu, Ni and W really gave oxides, but it gave the metal in 7. It was off by a mean 122 K (23% of the absolute temperature; +89 K with its sign) in 11 lowest reported temperatures of growth, most of all on the nitrides, against 79 K for guessing their median. In 11 temperatures of decomposition, many only bounds and none on Cu or Ni, it was off by 264 K (51%; +264 K), or 135 K (26%; +84 K) with graphite, against 66 K. Those figures count as 650 °C the 2 that didn't grow below that, and the 7 that didn't decompose (1 with graphite)."], "members": [{"member": "NiAl(100)", "note": "None up to 923 K in RPBE. Perhaps lower in rev-vdW-DF2, r²SCAN+rVV10 and optB88-vdW. The precursor's carbon has no sink in the model's main runs, so any that stays shuts the face, and limits the growth by assumption. A lack of deposition by the precursor alone, or a window's upper end, is therefore no sign that it's stable. In the other limit, if its carbon can also become graphite with no barrier, which may be too easy, the precursor alone still stops up to 650 °C in rev-vdW-DF2. Other residues, or fragments that don't reach bare C, can still shut the face, so that is no sign of stability either.", "rev-vdW-DF2": 323.0, "r²SCAN+rVV10": 323.0, "optB88-vdW": 323.0}, {"member": "NiAl(110)", "note": "None up to 923 K in RPBE. Perhaps lower in rev-vdW-DF2, r²SCAN+rVV10 and optB88-vdW. As the precursor lands, a ligand already lets go of much of its hold on the metal, so its binding includes that, and its first barriers aren't those of the whole molecule. Whether a search finds such a form is partly chance, and can make similar precursors' binding differ by over 2 eV. The precursor's carbon has no sink in the model's main runs, so any that stays shuts the face, and limits the growth by assumption. A lack of deposition by the precursor alone, or a window's upper end, is therefore no sign that it's stable. In the other limit, if its carbon can also become graphite with no barrier, which may be too easy, the precursor alone first goes on depositing at 450 °C in rev-vdW-DF2. Only bare C atoms and chains become graphite, so any other fragments can jam the face, and delay that by over 100 K.", "rev-vdW-DF2": 323.0, "r²SCAN+rVV10": 323.0, "optB88-vdW": 323.0}, {"member": "Ni₂Al₃(10-11)", "note": "Perhaps lower in optB88-vdW and RPBE. With shared crowding, 323 K. As the precursor lands, a ligand already lets go of much of its hold on the metal, so its binding includes that, and its first barriers aren't those of the whole molecule. Whether a search finds such a form is partly chance, and can make similar precursors' binding differ by over 2 eV. The precursor's carbon has no sink in the model's main runs, so any that stays shuts the face, and limits the growth by assumption. A lack of deposition by the precursor alone, or a window's upper end, is therefore no sign that it's stable. In the other limit, if its carbon can also become graphite with no barrier, which may be too easy, the precursor alone still stops up to 650 °C in rev-vdW-DF2. Other residues, or fragments that don't reach bare C, can still shut the face, so that is no sign of stability either. Near or below the simulated amounts of N*, DFT's layers rebuild the face or react, so their saturation is unsure, and a real face may go on reacting.", "rev-vdW-DF2": 348.0, "r²SCAN+rVV10": 398.0, "optB88-vdW": 323.0, "RPBE": 323.0}], "agreement": {"margin": 25.0, "all methods but RPBE": {"on_each_member's_sign": {"agree": 3, "disagree": 0}, "on_each_pair's_order": {"agree": 0, "disagree": 0, "too_close_to_tell": 3}}, "all methods": {"on_each_member's_sign": {"agree": 3, "disagree": 0}, "on_each_pair's_order": {"agree": 0, "disagree": 0, "too_close_to_tell": 3}}, "r²SCAN+rVV10 against rev-vdW-DF2": {"on_each_member's_sign": {"agree": 3, "disagree": 0}, "on_each_pair's_order": {"agree": 0, "disagree": 0, "too_close_to_tell": 3}, "mean_difference": 16.7, "mean_absolute_difference_as_percent_of_the_mean_size": 5.0, "mean_absolute_difference_in_changes_between_members_as_percent_of_their_mean_size": null}, "optB88-vdW against rev-vdW-DF2": {"on_each_member's_sign": {"agree": 3, "disagree": 0}, "on_each_pair's_order": {"agree": 0, "disagree": 0, "too_close_to_tell": 3}, "mean_difference": -8.33, "mean_absolute_difference_as_percent_of_the_mean_size": 2.5, "mean_absolute_difference_in_changes_between_members_as_percent_of_their_mean_size": null}}}, {"quantity": "the width of the film's window of self-limited growth up to 400 °C, in K (25 for each temperature in it)", "methods_and_checks": ["Our own mean-field simulations of thermal ALD on one face of the film, every 25 °C from 50 to 650 °C, with rate constants from plane-wave DFT: rev-vdW-DF2's structures and vibrations, and each functional's single points. Doses are 10 Pa of the precursor for 2 s and 100 Pa of each co-reactant for 10 s. optB88-vdW is close kin to rev-vdW-DF2, and RPBE has no dispersion, which can give a molecule a false barrier to landing. The model has only the film's own surface and buries free carbon only where a quantity says so, so it can miss the decomposition that ends a real window. It assumes that by-products never return, so that an uphill cycle can run, that a dose of Si or B limits itself, and that just one layer of a compound film can react in a cycle, and mixes freely. It also assumes that H and a co-reactant's own species don't crowd the precursor's, though in DFT's layers they do. Many windows rest on that, so a note gives rev-vdW-DF2's value with shared crowding where it differs. Each cycle has its own list of steps, whose choice can change a carbon-bearing precursor's growth hundreds of times, and decide whether there is any. A full layer can jam, since a step's products need their whole size in it, which can give a false lack of growth. Growth can be very sensitive to those sizes: making one residue 7% smaller cut one cycle's a hundredfold, and giving fragments that differ only in H their own sizes, in place of one, moved some onsets by over 200 K, in several functionals alike. Growth counts as the film's where it's near its composition, the precursor doesn't go on depositing with its residues, and no one foreign solid stays favoured, with over one atom a nm² of its foreign elements on the face, through all the doses (in unlimited growth, the precursor's) of the last cycle, or of most of the last ones where they swing. One usually is after some dose, so a real film may be impure. Growth doesn't count as self-limited where a longer dose of the precursor, or of a co-reactant with Al or Zn, was found to raise the deposit steeply, to several layers. All four functionals put every checked deposition from a halide, a carbonyl or RuO4 too far uphill, by about half of its enthalpy's mean size, so a lack of growth, or etching, may be false even where they agree. This model missed our pass mark against published processes (70% of each outcome right, and temperatures within 50 K, better than guessing their median and 75% in order). So did an earlier version, whose cases guided its changes. It ran at its own doses, on flat faces, and is fitted to no case, but wasn't built blind to any. Growth counted, self-limited or not, at any temperature that the paper tried, unless one foreign solid stayed favoured. The figures are rev-vdW-DF2's. Its new cases are too few for a pass. Of 6 processes that grew the metal, it grew it in 3, but all of those are just old cases with one more dose. In 6 that grew an oxide or a nitride, it grew no metal, but nothing else either. For 7 precursors, its temperatures of decomposition were a mean 219 K from the published ones (42% of the absolute temperature; +162 K with its sign), or 120 K (23%; +40 K) if their carbon can become graphite, against 85 K for guessing their median. Many of the published ones are only upper bounds, and one is disputed. On the old cases, which are no test of the changes, it grew the metal in 19 of the 24 that did (RPBE in 4, and rev-vdW-DF2 in 2 if every adsorbate crowds every other), and wrongly in 3 of the 11 that didn't. It was off by 78 K (16%; +58 K) in 18 lowest reported temperatures of growth, against 47 K for guessing, and by 267 K (50%; +255 K) in 8 of decomposition, or 126 K (24%; +37 K) with graphite, against 86 K. Temperatures outside 50 to 650 °C count as those ends, and without graphite 9 of the 15 precursors didn't decompose below 650 °C. Most of the processes that grew the metal burn the ligands of Ru, Rh or Ir, and none confirms the model's growth from a chloride, or of a silicide or an aluminide. The model also missed our pass mark on published processes for Co, Cu, Ni, Pt, W and four nitrides, with no silicide or aluminide among them. They were listed beforehand, but the model was then changed after runs on closely related cycles, and a few weren't calculated. In rev-vdW-DF2 it grew the metal in 13 of 15 that did (7 if every adsorbate crowds every other, and 4 in RPBE), though two of those were only a Cu precursor's own decomposition. The count stayed at 13 until more of nitrogen's steps were added, which made it 14, but that came after these results had been seen, so the gain is no test. It grew the metal in just 2 of 12 more that had been set aside as poorer tests. It grew a conducting nitride in 2 of 10 that did, and only from 450 °C. Of 28 that gave an oxide, another nitride or nothing, it wrongly grew the conductor in 11 (4 with that crowding), and nothing in 14. With O₂ or O₃ as the only co-reactant, all 12 processes of Co, Cu, Ni and W really gave oxides, but it gave the metal in 7. It was off by a mean 122 K (23% of the absolute temperature; +89 K with its sign) in 11 lowest reported temperatures of growth, most of all on the nitrides, against 79 K for guessing their median. In 11 temperatures of decomposition, many only bounds and none on Cu or Ni, it was off by 264 K (51%; +264 K), or 135 K (26%; +84 K) with graphite, against 66 K. Those figures count as 650 °C the 2 that didn't grow below that, and the 7 that didn't decompose (1 with graphite)."], "members": [{"member": "NiAl(100)", "note": "The precursor's carbon has no sink in the model's main runs, so any that stays shuts the face, and limits the growth by assumption. A lack of deposition by the precursor alone, or a window's upper end, is therefore no sign that it's stable. In the other limit, if its carbon can also become graphite with no barrier, which may be too easy, the precursor alone still stops up to 650 °C in rev-vdW-DF2. Other residues, or fragments that don't reach bare C, can still shut the face, so that is no sign of stability either.", "rev-vdW-DF2": 0.0, "r²SCAN+rVV10": 0.0, "optB88-vdW": 0.0, "RPBE": 0.0}, {"member": "NiAl(110)", "note": "As the precursor lands, a ligand already lets go of much of its hold on the metal, so its binding includes that, and its first barriers aren't those of the whole molecule. Whether a search finds such a form is partly chance, and can make similar precursors' binding differ by over 2 eV. The precursor's carbon has no sink in the model's main runs, so any that stays shuts the face, and limits the growth by assumption. A lack of deposition by the precursor alone, or a window's upper end, is therefore no sign that it's stable. In the other limit, if its carbon can also become graphite with no barrier, which may be too easy, the precursor alone first goes on depositing at 450 °C in rev-vdW-DF2. Only bare C atoms and chains become graphite, so any other fragments can jam the face, and delay that by over 100 K. In rev-vdW-DF2 at 300 and 375 to 400 °C a dose converts or removes nearly all of the main solid in the one layer within reach, so with a deeper reach it might go on.", "rev-vdW-DF2": 0.0, "r²SCAN+rVV10": 0.0, "optB88-vdW": 0.0, "RPBE": 0.0}, {"member": "Ni₂Al₃(10-11)", "note": "As the precursor lands, a ligand already lets go of much of its hold on the metal, so its binding includes that, and its first barriers aren't those of the whole molecule. Whether a search finds such a form is partly chance, and can make similar precursors' binding differ by over 2 eV. The precursor's carbon has no sink in the model's main runs, so any that stays shuts the face, and limits the growth by assumption. A lack of deposition by the precursor alone, or a window's upper end, is therefore no sign that it's stable. In the other limit, if its carbon can also become graphite with no barrier, which may be too easy, the precursor alone still stops up to 650 °C in rev-vdW-DF2. Other residues, or fragments that don't reach bare C, can still shut the face, so that is no sign of stability either. Near or below the simulated amounts of N*, DFT's layers rebuild the face or react, so their saturation is unsure, and a real face may go on reacting.", "rev-vdW-DF2": 0.0, "r²SCAN+rVV10": 0.0, "optB88-vdW": 0.0, "RPBE": 0.0}], "agreement": {"margin": 25.0, "all methods but RPBE": {"on_each_member's_sign": {"agree": 0, "disagree": 0, "too_close_to_tell": 3}, "on_each_pair's_order": {"agree": 0, "disagree": 0, "too_close_to_tell": 3}}, "all methods": {"on_each_member's_sign": {"agree": 0, "disagree": 0, "too_close_to_tell": 3}, "on_each_pair's_order": {"agree": 0, "disagree": 0, "too_close_to_tell": 3}}, "r²SCAN+rVV10 against rev-vdW-DF2": {"on_each_member's_sign": {"agree": 0, "disagree": 0, "too_close_to_tell": 3}, "on_each_pair's_order": {"agree": 0, "disagree": 0, "too_close_to_tell": 3}, "mean_difference": 0.0, "mean_absolute_difference_as_percent_of_the_mean_size": null, "mean_absolute_difference_in_changes_between_members_as_percent_of_their_mean_size": null}, "optB88-vdW against rev-vdW-DF2": {"on_each_member's_sign": {"agree": 0, "disagree": 0, "too_close_to_tell": 3}, "on_each_pair's_order": {"agree": 0, "disagree": 0, "too_close_to_tell": 3}, "mean_difference": 0.0, "mean_absolute_difference_as_percent_of_the_mean_size": null, "mean_absolute_difference_in_changes_between_members_as_percent_of_their_mean_size": null}, "RPBE against rev-vdW-DF2": {"on_each_member's_sign": {"agree": 0, "disagree": 0, "too_close_to_tell": 3}, "on_each_pair's_order": {"agree": 0, "disagree": 0, "too_close_to_tell": 3}, "mean_difference": 0.0, "mean_absolute_difference_as_percent_of_the_mean_size": null, "mean_absolute_difference_in_changes_between_members_as_percent_of_their_mean_size": null}}}]}